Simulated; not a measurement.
{"what": "One Ar atom of 50 eV hits fluorinated monoclinic HfO₂(-111), with 18.3 F per nm², at 75° from the normal, as an ion from a plasma would", "aimed_at": "point 2 of an evenly scattered sequence, travelling at 36° from the x axis", "series": "Other records change one of the energy, the projectile, the angle, the aim and the surface.", "method": "Born–Oppenheimer dynamics on r²SCAN forces from plane-wave PAW DFT in VASP, at a cutoff of 400 eV, with the PAW files F_GW_new, Hf_sv_GW, O_GW_new and Ar_GW, the Γ point, Gaussian smearing of 0.08 eV and no dipole correction. Our script moved the atoms by velocity Verlet, with a varying time step. The slab was relaxed in r²SCAN, to forces of 0.04 eV/Å, and starts at rest, with no thermal or zero-point motion. The Ar arrives as a neutral atom with 50 eV far from the surface, and stands for an ion that has been neutralised on its way in. The atoms at the slab's back are on weak springs, with friction and a mass of at least 16 daltons, so that they take up the shock as a deep solid would. Atoms over 4.6 Å to the side of the first contact have a weaker friction, which takes up what would have spread sideways, unless the projectile has touched them or they're off their sites. Spin-polarised states are tried as atoms come loose. They're also tried every 70 steps while a bond is broken. From 88 fs on, up to 32 more trials come every four steps while a recoil of B, C, N, O, S, Se, Mo or W that has been torn from its bonds has no moment, or has come back with a high spin (when a lower one is tried), and up to 20 of them every ten steps while a bond is broken and there's no spin. A torn recoil counts as loose. If a trial's state is lower, and the atom or group that gains the moment is loose, that gets the difference back as motion, having been pulled back by too high a state. Otherwise the difference is lost. Whatever comes clear of the slab is taken out of the cell, and its energy is corrected for the rest of its way by calculating it and the slab apart. The run ends 60 fs after the last atom had 1 eV or was on its way out, or at a limit of time or steps. It goes on for up to 510 fs after the hardest collision while a halogen, or a projectile heavier than He, is driven in and most of the energy is potential, since it may then rebound. If a bond has changed, an atom other than H is over 2 Å from its place, or the slab has gained or lost an atom, it's then relaxed with its back held, which is a sudden quench.", "surface": "The slab was cut from the bulk crystal, with 3 trilayers, of which the lowest is held. Some of the top layer's O were each exchanged for two F, at places that were sought with the learned potential PET-MAD and ranked in r²SCAN+rVV10. That layer is an oxyfluoride, with about a quarter of the F below the surface. Its back has the same ending, which is held too. The cell is Hf₃₆O₄₈F₄₈, over 131 Å², and 10.8 Å thick. Here only 45 atoms count as its back, and the rest are free.", "known_errors": "This is one trajectory, and no yield or mean. The first collision changes smoothly with the aim and the energy, but what leaves and what damage stays can change wholly with a shift of a few tenths of an Å, as a real surface's vibrations would bring. The surface is undamaged, where one under a plasma is soon disordered. The electrons stay in their ground state, so an ion's neutralisation energy and any heating of the electrons are left out. The usual cells' sizes and frictions were tested with the learned potential NEP89 and a ZBL repulsion, on 780 impacts of Ar at 25 to 75 eV on 13 surfaces, against cells of about 800 to 1,500 atoms, which for the amorphous ones were wider but no deeper. The projectile's fate was the same in 97%, and the energy that it kept differed by a mean 0.4% of the impact's. Where either cell lost an atom off its top, both lost as many in about 70%. The counts of broken bonds differed by 28% of their mean. This sort of impact hasn't been checked against measurements.", "depths": "Depths count down from the host's top, which is the highest atom of its own elements in the slab at rest, outside any loose molecule, and are negative above that. Bonds are judged by distance.", "first_atoms_near_the_line_of_flight_in_r²SCAN": [{"atom": "F", "depth_Å": -1.78, "off_the_line_by_Å": 0.66, "bonded_to": "1 Hf", "its_shortest_bond_Å": 1.88, "Bader_charge_e": -0.63}, {"atom": "F", "depth_Å": -0.96, "off_the_line_by_Å": 1.29, "bonded_to": "2 Hf", "its_shortest_bond_Å": 2.0, "Bader_charge_e": -0.71}, {"atom": "F", "depth_Å": -1.19, "off_the_line_by_Å": 1.6, "bonded_to": "1 Hf", "its_shortest_bond_Å": 1.89, "Bader_charge_e": -0.65}, {"atom": "Hf", "depth_Å": 0.29, "off_the_line_by_Å": 1.79, "bonded_to": "4 O and 5 F", "its_shortest_bond_Å": 1.89, "Bader_charge_e": 2.76}], "the_trajectory_in_r²SCAN": {"fs": 406, "steps": 221, "the_projectile's_greatest_depth_Å": -2.83, "its_closest_approaches_Å": {"F": 1.49, "Hf": 2.89}, "what_came_clear": [{"what": "Ar", "through": "the top", "clear_after_fs": 104, "kinetic_energy_far_away_eV": 29.72, "degrees_from_the_normal": 73, "turned_by_degrees": 33, "cost_of_the_rest_of_its_way_when_taken_out_eV": 0.02}], "greatest_kinetic_energy_of_one_of_the_slab's_atoms_eV": {"O": {"in_the_trajectory": 1.98, "from_a_head-on_collision_of_two_free_atoms": 40.84}, "Hf": {"in_the_trajectory": 0.74, "from_a_head-on_collision_of_two_free_atoms": 29.89}, "F": {"in_the_trajectory": 16.18, "from_a_head-on_collision_of_two_free_atoms": 43.68}}, "where_the_energy_is_at_the_end_eV": {"the_motion_of_all_that_left": 29.72, "the_motion_of_all_that_stayed": 5.77, "potential_energy": 6.67, "taken_up_by_friction": 8.59, "lost_by_the_total's_error": -0.74}, "some_steps": {"columns": ["fs", "the projectile's depth, Å", "its kinetic energy, eV", "its nearest atom, Å", "the slab's kinetic energy, eV", "the potential energy, eV"], "rows": [[0.8, -4.67, 50.02, "F 3.25", 0.0, -0.01], [5.0, -4.5, 49.98, "F 2.86", 0.0, 0.03], [9.2, -4.33, 49.87, "F 2.58", 0.0, 0.14], [13.4, -4.17, 49.76, "F 2.46", 0.01, 0.25], [17.6, -4.0, 49.81, "F 2.51", 0.01, 0.2], [21.8, -3.85, 49.92, "F 2.73", 0.01, 0.1], [26.0, -3.69, 49.91, "F 2.66", 0.01, 0.12], [30.1, -3.54, 49.81, "F 2.51", 0.01, 0.22], [46.9, -2.98, 48.28, "F 2.14", 0.1, 1.67], [54.7, -2.83, 33.92, "F 1.49", 5.28, 10.91], [61.7, -2.96, 29.59, "F 2.04", 16.44, 4.02], [77.5, -3.48, 29.65, "F 2.69", 14.13, 6.19], [99.2, -4.24, 29.74, "F 3.50", 7.34, 12.49], [141.5, null, null, null, 8.14, 10.94], [389.2, null, null, null, 5.11, 7.71]]}}, "the_hardest_collision": {"about": "The step with the greatest force on the projectile, before anything had left. Its potential energy counts from the slab at rest and the projectile far away, and is a single point in each method on r²SCAN's structures.", "fs": 54.7, "depth_Å": -2.83, "nearest_atom": "F", "distance_Å": 1.49, "r²SCAN_force_eV_per_Å": 33.2, "the_projectile's_kinetic_energy_eV": 33.92, "potential_energy_eV": {"r²SCAN": 10.91, "r²SCAN+rVV10": 10.78, "PBEsol": 10.32, "RPBE": 11.23}, "the_methods'_spread": "0.91 eV, which is 2% of the impact's energy"}, "afterwards": {"about": "The slab was relaxed in r²SCAN to forces of 0.06 eV/Å, which can leave a few tenths of an eV of strain. The lasting energy is that of this slab, and of each atom or group that was taken out, relaxed and at rest, over the untouched slab's and the free projectile's. The other methods' are single points on r²SCAN's structures. Each atom's places are those of its periodic image that began nearest the first contact, which needn't be the one that was pushed.", "lasting_energy_eV (negative is downhill)": {"r²SCAN": 1.37, "r²SCAN+rVV10": 1.43, "PBEsol": 1.27, "RPBE": 1.02}, "methods_on_its_sign": "they agree", "starting_places_with_no_like_atom_within_1_Å": "1 F", "the_furthest_moves_of_over_1_Å": ["F from 7.42 3.48 1.19 to 10.40 3.79 1.11"]}, "starting_structure": {"about": "36 atoms at and beneath the first contact, relaxed in r²SCAN. All places are in Cartesian Å, with x and y from the aim, and z from the host's top. The line of flight crosses x = y = 0 at z = 3.78.", "cell": [[11.87, 0.0, 0.0], [-4.945, 11.033, 0.0], [0.0, 0.0, 24.8]], "r²SCAN_gap_on_these_k-points_eV": 5.22, "atoms": ["F 4.57 2.87 1.78", "F 1.16 -0.20 1.19", "F -0.46 1.90 0.96", "F 5.14 -1.78 0.96", "F 5.80 5.57 0.96", "F 2.11 2.40 0.89", "F 5.99 1.18 0.64", "F 0.38 4.85 0.64", "F 3.28 4.54 0.33", "F 2.62 -2.82 0.33", "Hf 4.23 2.35 0.00", "O 3.40 0.52 -0.09", "Hf 1.31 0.96 -0.29", "Hf 3.82 -1.36 -0.48", "Hf 4.48 6.00 -0.48", "Hf -1.79 2.32 -0.48", "F -0.73 0.26 -0.72", "F 5.54 3.93 -0.72", "Hf 1.52 4.49 -0.98", "Hf 7.13 0.81 -0.98", "F 0.21 2.77 -1.08", "F 5.81 -0.91 -1.08", "O 1.75 -1.01 -1.21", "O 2.41 6.34 -1.21", "O 2.67 2.75 -1.43", "O 5.38 1.59 -1.71", "O -0.23 5.27 -1.71", "O 3.82 -1.77 -2.42", "O 4.48 5.59 -2.42", "O 1.02 0.95 -2.73", "O 1.81 4.57 -3.08", "Hf 2.12 -0.83 -3.35", "Hf 2.31 2.51 -3.55", "O 3.41 0.72 -3.54", "Hf 5.36 1.36 -3.77", "O 4.25 3.14 -3.78"]}, "run_times": ["r²SCAN relaxation in VASP (132 atoms): 1,731 s on 32 vCPUs (AMD EPYC).", "single points of a free atom or molecule in VASP, in several spin states (r²SCAN) (1 atoms): 32 s on 16 vCPUs (AMD EPYC).", "a leg of a r²SCAN trajectory in VASP, 4 runs (133 atoms): 2,513 to 7,275 s each on 32 vCPUs (AMD EPYC, Intel Xeon).", "r²SCAN relaxation in VASP, after an impact (132 atoms): 2,437 s on 32 vCPUs (AMD EPYC).", "single points in VASP (r²SCAN, r²SCAN+rVV10, PBEsol, RPBE), 3 runs (132 to 133 atoms): 383 to 723 s each on 32 vCPUs (AMD EPYC).", "single points of a free atom or molecule in VASP, in several spin states (r²SCAN, r²SCAN+rVV10, PBEsol, RPBE) (1 atoms): 54 s on 16 vCPUs (AMD EPYC).", "r²SCAN single point in VASP, with Bader's charges by critic2 (132 atoms): 262 s on 32 vCPUs (AMD EPYC)."]}